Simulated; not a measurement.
{"material": "F-43m LiAlSi(110) on Pn-3m Cu₂O(110)", "family": "junctions of semiconductors and insulators", "design": {"substrate": "Cu2O", "film": "LiAlSi", "fit": 1}, "method": "One abrupt interface between two stoichiometric slabs in vacuum, at 0 K, with the film strained to the substrate. Indices are on the axes of each space group's standard setting. Each crystal was relaxed beforehand in r²SCAN+rVV10 in VASP. The learned potential PET-MAD ranked its faces and endings, and with D3 chose the arrangement, and but for magnetic metals and some other magnets set the film's thinning and inner displacements and each slab's far face, which DFT holds as they are. r²SCAN+rVV10 in our DFT code (PAW, 480 eV, dipole correction) relaxed up to 6 Å on each side of the interface, and the same atoms of each slab alone, for up to three pairs of endings. The values are those of the pair with the highest work of separation less the cost of its two cuts, which is the potential's less what the bare slabs gain in DFT. That pair's bare substrate is then looked up in a table, made once beforehand, of the slabs that this library's calculations relaxed for the same cut of that face. The lowest in the same cell and on the same k-mesh is taken, unless one on another mesh, or in a smaller cell that tiles this one, is clearly lower. Any with more paired anions is passed over. The table's slab is run as it stands, in this cell and on this k-mesh, and here it's 0.18 J/m² lower than the search's own. So the work of separation, the substrate's bare levels and the dipole are that slab's. The bare film is the search's own, and may not be its lowest. The field that carries the joined cell's band edges to the interface is still fitted with the search's own slab. Band edges are those of the unstrained bulk crystals in HSE06, plus any spin–orbit shift, lined up by the atoms' potentials in each slab's middle, and followed to the interface along any field there. The spin–orbit shifts of Cu₂O are from r²SCAN in VASP.", "check_against_measurements": {"summary": "The valence offsets were compared with published measurements on 103 pairs, whatever face was measured, and the conduction offsets on 40, many of them derived from measured gaps. They were 0.91 and 0.93 eV off (root mean square). Half of the valence offsets were within 0.38 eV, but 19 missed by over 1 eV, and the worst by 3.9 eV. Sorted afterwards, those with a face that is said to be made neutral by a partly filled plane, or with a warning of a field, did no better than predicting no change, and those with a gap of over 6 eV were about 1.2 eV off. The work and the dipole are unchecked. About a fifth of the library was added after this comparison: most of its magnets, ordered alloys and semimetals, every crystal of over 24 atoms, and those with Pr, Nd or a noble gas.", "properties": {"valence offset": {"bar": "missed, with a mean error in a change of 0.92 eV, against a bar of 0.35 and 1.76 for predicting no change", "least_change_taken_as_resolved": "0.95 eV"}, "conduction offset": {"bar": "missed, with a mean error in a change of 0.70 eV, against a bar of 0.35 and 1.42 for predicting no change", "least_change_taken_as_resolved": "0.95 eV"}}}, "known_limit": "Our DFT code often warns that a k-mesh, which is shifted off Γ, lacks the crystal's symmetry. For 107 bulk crystals with that warning, the HSE06 gaps were within 0.1 eV of VASP's. Its effect on the slabs is untested.", "warnings": ["Nothing tests how far the two crystals would react in time, or whether this interface could be grown. Other faces, endings or oxygen contents can give very different values."], "caution": "Some of these results are doubtful; see the notes after them.", "substrate": {"formula": "Cu2O", "space_group": "Pn-3m", "lattice_lengths_A": [4.24, 4.24, 4.24], "face": "(110)", "cells_in_the_ending": 1, "outer_planes_before_relaxing": "Cu, Cu₂O₂ at 1.5 Å, Cu₂ at 3.0 Å (the cut goes through a plane of Cu₂, and leaves it partly filled, with Cu)", "on_the_relaxed_bare_face": "each element's outermost atom lies at a depth of 0.0 Å for Cu and 0.4 Å for O", "hse06_gap_eV": 1.95, "r2scan_rvv10_gap_without_spin_orbit_coupling_eV": 0.79, "spin_orbit_coupling_included": true, "bare_ionisation_energy_eV": 5.28, "bare_electron_affinity_eV": 3.33}, "film": {"formula": "LiAlSi", "space_group": "F-43m", "lattice_lengths_A": [5.909, 5.909, 5.909], "face": "(110)", "cells_in_the_ending": 1, "outer_planes_before_relaxing": "LiAlSi, LiAlSi at 2.1 Å", "on_the_relaxed_bare_face": "each element's outermost atom lies at a depth of 0.0 Å for Li, 0.3 Å for Si and 0.8 Å for Al", "note": "The lattice lengths are the unstrained crystal's, and the bare levels the strained film's.", "hse06_gap_eV": 0.46, "r2scan_rvv10_gap_without_spin_orbit_coupling_eV": 0.27, "spin_orbit_coupling_included": false, "bare_ionisation_energy_eV": 4.13, "bare_electron_affinity_eV": 3.67}, "fit": "1 cell of LiAlSi(110) on 1 of Cu₂O(110), with [1-10] along [001], in 25.4 Å² and 81 atoms; the film is strained by +1.5% and +1.5% in the plane and −0.4% along its normal", "values": {"valence_offset_eV": 0.75, "conduction_offset_eV": -0.74, "work_of_separation_J_per_m2": 1.81, "shortest_distance_across_A": 1.82, "interface_dipole_eV": -0.4, "alignment": "straddling (type I), with the lower conduction edge in LiAlSi and the higher valence edge in LiAlSi"}, "standard_errors": {}, "definitions": {"valence_offset_eV": "The film's valence edge less the substrate's.", "conduction_offset_eV": "The film's conduction edge less the substrate's.", "work_of_separation_J_per_m2": "The energy to part the interface into two relaxed slabs, with the film still strained.", "shortest_distance_across_A": "The shortest distance between an atom of the substrate and one of the film.", "interface_dipole_eV": "How far joining raises the film's levels against the substrate's, from where a common vacuum level puts them."}, "search": ["the learned potential PET-MAD, with D3's dispersion, relaxed 32 placings, and has a work of separation of 2.12 J/m² for this one, against its own bare slabs", "Cu₂O ends, before relaxing and in one cell of its face, in Cu, Cu₂O₂ at 1.5 Å, Cu₂ at 3.0 Å (the cut goes through a plane of Cu₂, and leaves it partly filled, with Cu)", "LiAlSi ends, before relaxing and in one cell of its face, in LiAlSi, LiAlSi at 2.1 Å"], "other_endings": [], "bonding": "shortest distance across 1.82 Å (Li–O, the film's atom first); contacts within 1.17 times their covalent radii and 0.7 Å of both atoms' shortest: Li–O 3.9 per nm² at 1.82 Å, Si–Cu 3.9 per nm² at 2.22 Å, Al–Cu 3.9 per nm² at 2.53 Å", "structure": {"cell_A": [[4.24, 0.0, 0.0], [0.0, 5.996, 0.0], [0.0, 0.0, 60.48]], "symbols": "Cu Cu Cu O O Cu Cu Cu Cu O O Cu Cu Cu Cu O O Cu Cu Cu Cu O O Cu Cu Cu Cu O O Cu Cu Cu Cu O O Cu Cu Cu Cu O O Cu Cu Cu Cu O O Cu Li Al Si Li Al Si Li Al Si Li Al Si Li Al Si Li Al Si Li Al Si Li Al Si Li Al Si Li Al Si Li Al Si", "substrate_atoms": 48, "positions_from_the_learned_potential_A": [[1.82, 3.0, 7.52], [3.36, 4.6, 8.34], [3.36, 1.41, 8.33], [0.05, 3.0, 8.17], [2.24, 0.0, 8.2], [1.14, 0.0, 9.65], [0.92, 3.0, 9.84], [3.24, 1.52, 11.19], [3.24, 4.49, 11.19], [0.05, 0.01, 11.15], [2.15, 3.0, 11.22], [1.06, 3.0, 12.67], [1.06, 0.0, 12.67], [3.18, 4.5, 14.17], [3.18, 1.5, 14.17], [0.0, 3.0, 14.17], [2.12, 0.0, 14.17], [1.06, 0.0, 15.67], [1.06, 3.0, 15.67], [3.18, 1.5, 17.17], [3.18, 4.5, 17.17], [0.0, 0.0, 17.17], [2.12, 3.0, 17.17], [1.06, 3.0, 18.67], [1.06, 0.0, 18.67], [3.18, 4.5, 20.17], [3.18, 1.5, 20.17], [0.0, 3.0, 20.17], [2.12, 0.0, 20.17], [1.06, 0.0, 21.67], [1.06, 3.0, 21.67], [3.18, 1.5, 23.16], [3.18, 4.5, 23.16], [0.0, 0.0, 23.16], [2.12, 3.0, 23.16], [1.06, 3.0, 24.66], [1.06, 0.0, 24.66], [3.2, 4.49, 26.12], [3.21, 1.5, 26.11], [0.01, 3.0, 26.17], [2.15, 6.0, 26.13], [0.94, 5.99, 27.51], [0.94, 2.98, 27.76], [2.93, 1.49, 29.01], [2.91, 4.48, 29.01], [3.99, 5.98, 28.9], [1.89, 2.97, 29.32], [1.08, 5.94, 30.23], [0.15, 3.98, 52.96], [0.15, 0.71, 52.16], [2.27, 5.59, 52.69], [2.27, 1.16, 50.52], [2.27, 4.15, 50.62], [0.15, 2.66, 50.6], [0.15, 4.11, 48.5], [0.15, 1.08, 48.52], [2.27, 5.59, 48.49], [2.27, 1.11, 46.44], [2.27, 4.1, 46.44], [0.15, 2.6, 46.44], [0.15, 4.11, 44.36], [0.15, 1.1, 44.36], [2.27, 5.6, 44.36], [2.27, 1.11, 42.28], [2.27, 4.1, 42.28], [0.15, 2.6, 42.28], [0.15, 4.11, 40.2], [0.15, 1.1, 40.2], [2.27, 5.6, 40.2], [2.27, 1.11, 38.12], [2.27, 4.1, 38.12], [0.15, 2.6, 38.12], [0.15, 4.12, 36.05], [0.15, 1.1, 36.03], [2.27, 5.59, 36.07], [2.27, 1.19, 34.08], [2.24, 4.11, 33.99], [0.13, 2.67, 33.95], [1.54, 3.16, 31.08], [0.18, 0.74, 32.4], [2.33, 5.58, 32.02]], "relaxed_positions_A": [[1.82, 3.0, 7.52], [3.36, 4.6, 8.34], [3.36, 1.41, 8.33], [0.05, 3.0, 8.17], [2.24, 0.0, 8.2], [1.14, 0.0, 9.65], [0.92, 3.0, 9.84], [3.24, 1.52, 11.19], [3.24, 4.49, 11.19], [0.05, 0.01, 11.15], [2.15, 3.0, 11.22], [1.06, 3.0, 12.67], [1.06, 0.0, 12.67], [3.18, 4.5, 14.17], [3.18, 1.5, 14.17], [0.0, 3.0, 14.17], [2.12, 0.0, 14.17], [1.06, 0.0, 15.67], [1.06, 3.0, 15.67], [3.18, 1.5, 17.17], [3.18, 4.5, 17.17], [0.0, 0.0, 17.17], [2.12, 3.0, 17.17], [1.06, 3.0, 18.67], [1.06, 0.0, 18.67], [3.18, 4.5, 20.17], [3.18, 1.5, 20.17], [0.0, 3.0, 20.17], [2.12, 0.0, 20.17], [1.06, 0.0, 21.67], [1.06, 3.0, 21.67], [3.18, 1.5, 23.16], [3.18, 4.5, 23.16], [0.0, 0.0, 23.16], [2.12, 3.0, 23.16], [1.06, 3.0, 24.66], [1.06, 0.0, 24.66], [3.21, 4.48, 26.13], [3.22, 1.5, 26.12], [0.04, 2.99, 26.19], [2.17, 5.99, 26.12], [0.96, 5.98, 27.5], [0.97, 2.97, 27.78], [2.93, 1.48, 29.02], [2.91, 4.46, 29.02], [3.99, 5.97, 28.88], [1.9, 2.95, 29.36], [1.09, 5.91, 30.2], [0.13, 4.0, 53.0], [0.13, 0.73, 52.21], [2.25, 5.61, 52.74], [2.25, 1.18, 50.56], [2.25, 4.17, 50.67], [0.13, 2.68, 50.64], [0.13, 4.13, 48.54], [0.13, 1.1, 48.56], [2.25, 5.61, 48.53], [2.25, 1.14, 46.48], [2.25, 4.12, 46.48], [0.13, 2.62, 46.48], [0.13, 4.13, 44.4], [0.13, 1.12, 44.4], [2.25, 5.62, 44.4], [2.25, 1.14, 42.32], [2.25, 4.12, 42.32], [0.13, 2.62, 42.32], [0.13, 4.13, 40.24], [0.13, 1.12, 40.24], [2.25, 5.62, 40.24], [2.25, 1.14, 38.16], [2.25, 4.12, 38.16], [0.13, 2.62, 38.16], [0.13, 4.12, 36.07], [0.14, 1.11, 36.06], [2.25, 5.62, 36.1], [2.25, 1.21, 34.11], [2.21, 4.13, 34.02], [0.11, 2.7, 33.93], [1.53, 3.18, 31.13], [0.18, 0.75, 32.41], [2.32, 5.6, 32.02]], "largest_force_eV_per_A": 0.018}, "notes_on_the_results": {"warnings": ["Cu₂O's bare levels, and so the dipole, are those of its partly filled plane, and may be far from a real surface's. So may the line-up, where the crystals hardly bond.", "The joined cell has rearranged, moving an atom of Li in LiAlSi by 1.9 Å, and another search could end elsewhere.", "Alone, the slab of Cu₂O has rearranged, moving an atom of Cu by 1.8 Å. Its bare levels are that slab's, and the work is measured against it.", "The method joins the film to the table's slab again only where under 0.5 J/m² of work is left, so this joined cell is the search's own, and may not be the lowest. A lower one would have a higher work, and could have another line-up and dipole.", "The comparison with measurements had each search's own bare slabs and joined cell, so it doesn't test a work that is found this way."]}, "run_times": ["structure search with the learned potential PET-MAD and D3 (81 atoms): 151 s on 16 vCPUs (AMD EPYC).", "r²SCAN+rVV10 potentials and edges of a bulk crystal in our DFT code, 2 runs (3 to 6 atoms): 6 to 9 s each on 16 vCPUs (AMD EPYC, Intel Xeon).", "HSE06 band edges of a bulk crystal in our DFT code, 2 runs (3 to 6 atoms): 5 to 9 s each on 16 vCPUs (AMD EPYC).", "r²SCAN+rVV10 relaxation of a slab in our DFT code, 3 runs (33 to 81 atoms): 21 to 174 s each on 16 vCPUs (AMD EPYC).", "r²SCAN+rVV10 single point of a slab in our DFT code, 3 runs (33 to 81 atoms): 15 to 212 s each on 16 vCPUs (AMD EPYC, Intel Xeon).", "r²SCAN+rVV10 single point of the table's slab in our DFT code (48 atoms): 32 s on 16 vCPUs (AMD EPYC).", "HSE06 band edges of Cu₂O, at listed points and over the zone, in our DFT code (6 atoms): 9 s on 16 vCPUs (AMD EPYC).", "HSE06 band edges of LiAlSi, at listed points and over the zone, in our DFT code (3 atoms): 8 s on 16 vCPUs (AMD EPYC)."]}